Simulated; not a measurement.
{"formula": "FrBaPSe4", "space_group": "P2_1/m", "property": "orbital make-up of the electronic states", "method": {"name": "r²SCAN+rVV10, with Löwdin's projections of the states", "program": "our DFT code", "known_error": "In our tests on 61 crystals, our DFT code and VASP agreed within 0.05 eV on a centre and 1 point on a share nine times in ten, but another choice of orbitals often changes a share by 10 to 60% of itself, and typically moves a centre by 0.1 eV, or by 0.3 for an early metal's d and 0.7 for a metal's p."}, "notes": ["Our DFT code projects the states on free atoms' orbitals, made orthogonal by Löwdin's method, and our own script averages over energy, so counts and shares are approximate.", "A shell's centre is the mean energy of the middle 80% of its filled states, over all its element's atoms, and its marks are the means around their 10% and 90% points. Its count includes its share of the bonds, so a formally empty shell has one too.", "Energies are from the valence-band top, and states are counted down to −17 eV. A shell may have gaps between its marks, so its centre is a mean and needn't be a level. Weight in a distant band can pull a mark far out, and the centre too.", "The shares of the highest filled and the lowest empty state are means over any states that are degenerate with them. Those within 0.3 eV can differ, since a flatter band nearby can outweigh that state.", "The empty d shell of Ba is projected on for the shares, and not for the counts.", "The d shell of Ba is wide enough to take in part of the neighbours' states, so its weight in the filled states can be too high.", "These states are calculated without spin–orbit coupling, which would split Ba 5p and Se 4p.", "The remaining notes are on the crystal's structure and ground state.", "Nearly all the compounds of Fr from which the hull is built are copies of like elements' compounds, so a missing competing phase is likelier than usual.", "The gap in r²SCAN+rVV10 is typically 20 to 30% too narrow, by our tests."], "caution": "Some of these results are doubtful; see the notes after them.", "structure": {"cell": {"a": 6.741, "b": 7.185, "c": 10.286, "beta": 111.03}, "sites": [["Fr", "2e", 0.1727, 0.25, 0.4079], ["Ba", "2e", 0.2813, 0.25, 0.9685], ["P", "2e", 0.6578, 0.25, 0.7933], ["Se", "2e", 0.8269, 0.25, 0.0247], ["Se", "2e", 0.8745, 0.25, 0.6787], ["Se", "4f", 0.456, -0.0005, 0.7457]], "relaxed_in": "r²SCAN+rVV10", "starting_structure": "a guess, made by putting other elements into another crystal's structure, with its cell estimated from like compounds, by learned potentials and a fit to DFT's volumes"}, "values": {"filled_shells": {"Ba 5p": {"electrons_per_atom": 6.0, "centre_eV": -12.33, "lower_mark_eV": -13.0, "upper_mark_eV": -11.8}, "P 3p": {"electrons_per_atom": 3.0, "centre_eV": null, "lower_mark_eV": null, "upper_mark_eV": -4.3}, "Se 4p": {"electrons_per_atom": 4.8, "centre_eV": -1.84, "lower_mark_eV": -5.3, "upper_mark_eV": -0.5}}, "shares_within_0.3_eV_of_the_valence_band_top_percent": {"Se 4p": 95, "Ba 5d": 3, "the rest": 2}, "shares_within_0.3_eV_of_the_conduction_band_bottom_percent": {"Se 4p": 49, "Ba 5d": 7, "P 3p": 1, "the rest": 42}, "shares_of_the_highest_filled_state_percent": {"Se 4p": 97, "Ba 5d": 1, "the rest": 2}, "shares_of_the_lowest_empty_state_percent": {"Se 4p": 49, "Ba 5d": 8, "the rest": 43}}, "ground_state": {"method": "r²SCAN+rVV10", "program": "our DFT code", "energy_above_hull_meV_per_atom": 0, "magnetic_order": "none"}, "notes_on_the_results": {"notes": ["Part of P 3p lies far down, among the s bands, which pull its lower mark down to −12.8 eV, and can pull its centre too, which comes out at −6.49 eV, so neither is given as a value.", "The highest energy at which Ba 5p holds most of the states is −11.74 eV, and the next band begins 2.95 eV above that.", "The rest of the states lies in shells that aren't named, such as most elements' outer s, or in no orbital, as between the atoms. At the conduction-band bottom it is so large that the named shells are a poor description. Most metals' empty p shells aren't projected on, so their neighbours' counts and shares take in part of that weight."]}, "run_times": {"this_property": ["Our DFT code, r²SCAN+rVV10 single point with density of states, 2 runs (14 atoms, 48 k-points, 432-point k-mesh for the density of states): 47 to 73 s each on 16 vCPUs.", "Of these, the runs added for the analysis of the shells (methods run: r²SCAN+rVV10) used 13 vCPU-minutes.", "Of these, the runs added for the analysis of the band edges (methods run: r²SCAN+rVV10) used 19 vCPU-minutes.", "A calculation may also rest on runs that weren't added for it."]}}